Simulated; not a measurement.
{"film": "amorphous InGaZnO₄", "defect": "two H in an oxygen vacancy", "series": "Pairs of H in oxygen vacancies in amorphous InGaZnO₄, from site to site", "method": "Plane-wave PAW DFT in our DFT code, at the one k-point (¼, ¼, ¼) and at the film's own fixed lattice. r²SCAN found the structures, with the middle of a smooth cutoff at 330 eV in the searches and then at 540 eV. HSE06, DD-PBE0 and HISS are single points at those structures, at 510 eV. DD-PBE0 has 1/ε∞ = 0.276 of exact exchange, by the film's calculated ε∞, and HISS is a double range-separated hybrid. An even number of electrons was relaxed without spin, and then tested for a lower magnetic state in r²SCAN, but in the hybrids only at saddles with a narrow gap. \"HSE06, relaxed\" is no single point, but has each structure converged again in HSE06. At each charge DFT relaxed starting structures about the site, and for a full shell that stayed there a learned potential proposed more. The lowest form at the site was taken, which needn't be the lowest in the cell. Where hops were searched, it then settled, step by step, into any lower minimum that it reaches with its electrons kept, either over less than 0.2 eV or, if that minimum is no hop away, by a way no higher than its lowest hop. Values are for the settled form unless they say otherwise. At charge 0 only forms with both H on metals were searched, and others may lie lower. At +2, which was searched less widely, the pair is H₂, or one H on metal with a hydroxyl near it. A hop moves an O or H by over 1.5 Å to another site, or changes what an H is bonded to. It keeps any trapped electrons at every minimum and saddle on its way, and in r²SCAN has a barrier back of at least 0.15 eV. Its barrier is r²SCAN's highest saddle over the start, with no zero-point energy or correction for images. Where it has several, those within 0.1 eV of that one were tested too, and some lower ones, as where its prefactor is large. Its rate adds the waiting time over any of them that lengthens the wait by a quarter or more in some method. An untested one may still be the slowest. A rate is along that one way, and counts no time in any minimum but the start. A hop's end may fall further. A single hop may be undone, so these aren't the activation energies of diffusion. Climbing-image nudged elastic bands (NEBs) ran towards the likeliest neighbouring minima. A saddle was sought at each hump, and any that converged was relaxed down both sides, until saddles, or NEBs with no hump, joined the two ends, or a few rounds had run. The lowest hops found are given, with each sort of end in turn. Rates are from harmonic transition-state theory with quantum modes and no thermal expansion, times Skodje and Truhlar's tunnelling factor for a parabolic barrier. A prefactor is one saddle's rate divided by exp(−barrier/kT), so it includes the zero-point energy, which the barrier leaves out. Every method's rate has r²SCAN's prefactor, in which any other mode within 15 cm⁻¹ of zero counts as 15. The modes are the whole cell's, at the lower cutoff. Structures and charges are r²SCAN's. In, Ga and Zn count as bonded to O within 2.65, 2.35 and 2.5 Å, and to H within 2.45, 2.2 and 2.25. A bond to O is broken or made if it passes that by 0.15 Å on both sides. Coordinates are in Å from the O, the vacant site, the H or the middle of two H.", "film's_making": "The film is modelled by 8 cubic, periodic and stoichiometric cells of 168 atoms, with no surface and no hydrogen of their own. A learned potential cooled each from a melt, at 10 K/ps from 1,900 to 700 K, at no pressure. r²SCAN relaxed the cells to zero pressure, though a cube keeps a shear stress of about 1 GPa, and aged them: it put a vacancy (neutral, and +2) or a proton at each O, or a hydride beside each metal atom, relaxed, undid that and relaxed again, and kept any form that was over 0.04 eV lower with no O–O or metal–metal bond. A wider search can still find lower ones. A sputtered or ALD film isn't made so, and its structure may differ.", "known_errors": "At 34 sites r²SCAN's search was repeated with twice the effort and another seed. Of their 50 lowest barriers, 37 stayed within 0.05 eV. The rest moved by a median of 24%, and three several-fold, mostly as the defect began in another form. At the full cutoff and with opposite finite differences, 12 hops' r²SCAN prefactors moved by 0.08 of a decade (root mean square; 20%), but the harmonic approximation itself wasn't tested. Converged again in cells eight times as large, in r²SCAN at the lower cutoff, 61 barriers moved by 0.10 eV (root mean square; 12% of their mean), and most where the defect rearranges the film widely. Nine more had saddles whose filled level lay over r²SCAN's conduction edge or within 0.3 eV of it, and at least four of those ionised. Even with their electrons kept at the defect, the nine fell by 25% on average (17% in HSE06 at those structures), and two by over 75%. At the same structures, 31 r²SCAN barriers differed in VASP by 0.05 eV (root mean square; 6%). Against the RPA at the same structures, 36 barriers of defects with H were on average 12% lower in r²SCAN, and 7 to 8% in HSE06 and DD-PBE0, while HISS's scattered by 12%. For 24 of bare vacancies, the root mean square difference was 5% in HSE06 and DD-PBE0, 10% in r²SCAN and 14% in HISS.", "lab_check": "We found no measured barrier or rate that is known to be this defect's, so these values are unchecked. Models of films' anneals and transistors' drift that were built on like calculations have missed their tests against measurements.", "cell": {"atoms": "In24 Ga24 Zn24 O96", "side_Å": 12.84, "film's_density_g/cm³": 5.84}, "site": "cell 5, site 102 (In2GaZn), an O that was chosen at random, apart from its cell's others", "charges": [{"charge": "0", "start": {"vacant_O_site_in_the_perfect_film": {"its_metals_(and_how_many_O_each_has)": "Zn at 1.97 Å (4 O), Ga at 2.01 Å (6 O), In at 2.11 Å (5 O), In at 2.54 Å (5 O)", "Bader_charge_e": -1.3, "electron's_potential_energy_over_the_mean_at_O_eV": 0.4}, "hydrogen_is": "two H on metals", "hydrogen": [{"nearest_O_Å": 2.593, "its_metals": "Zn at 1.71 Å (3 O), In at 1.82 Å (4 O)", "other_H_Å": 2.314, "Bader_charge_e": -0.46}, {"nearest_O_Å": 2.499, "its_metals": "Zn at 1.82 Å (4 O), In at 1.84 Å (4 O)", "other_H_Å": 2.314, "Bader_charge_e": -0.45}]}, "search": "31 relaxations at neighbouring places, 20 NEBs and 25 saddles", "ionising": "It can give electrons to the conduction band, as it becomes one H on metal and a hydroxyl. In r²SCAN the lowest such way found has its top 1.06 eV over the start. That is only an upper bound, and has no rate, since the band lies well over its true edge at this k-point.", "hops": [{"hop": "H moves among the metals", "saddles_on_the_way": 2, "H_moves_Å": [3.61, 1.63], "film's_change": {"furthest_move": "O by 0.48 Å"}, "saddle": {"its_unstable_mode_moves_most": "H", "hydrogen": [{"nearest_O_Å": 2.13, "its_metals": "Ga at 1.62 Å (4 O), Ga at 1.97 Å (4 O)", "other_H_Å": 2.985, "Bader_charge_e": -0.45}, {"nearest_O_Å": 2.688, "its_metals": "Zn at 1.77 Å (3 O), In at 1.86 Å (4 O)", "other_H_Å": 2.985, "Bader_charge_e": -0.47}], "atoms_within_3.5_Å_of_the_moving_H_xyz": "H 0.00 0.00 0.00; Ga 1.23 -0.76 -0.73; Ga 0.19 1.88 -0.55; O -0.77 1.69 1.05; O 1.49 0.96 -1.52; O 0.07 -2.34 0.05; O -2.33 -0.64 -0.23; Ga 0.30 0.79 2.34; O 2.56 -0.99 0.53; In -1.90 0.26 -2.26; H -0.96 -1.34 -2.49; O -1.09 2.10 -1.87; O 0.36 -0.98 2.86; Ga -1.81 -2.45 -0.34; Zn 1.49 -2.29 1.72; O 1.88 1.74 2.09; O 1.63 -1.96 -2.15", "imaginary_wavenumber_cm⁻¹": 209}, "end": {"hydrogen_is": "two H on metals", "hydrogen": [{"nearest_O_Å": 2.259, "its_metals": "Ga at 1.66 Å (4 O), Ga at 1.77 Å (4 O)", "other_H_Å": 4.093, "Bader_charge_e": -0.49}, {"nearest_O_Å": 2.749, "its_metals": "Zn at 1.77 Å (3 O), In at 1.90 Å (5 O)", "other_H_Å": 4.093, "Bader_charge_e": -0.48}]}, "end_over_the_start_eV": {"r²SCAN": 0.25, "HSE06": 0.31, "DD-PBE0": 0.34, "HISS": 0.49, "HSE06, relaxed": 0.31}, "barrier_eV": {"r²SCAN": 0.77, "HSE06": 0.83, "DD-PBE0": 0.87, "HISS": 1.04, "HSE06, relaxed": 0.84}, "barrier's_range_across_methods": {"eV": 0.27, "percent_of_their_mean": 31}, "zero-point_change_eV": -0.07, "rates": {"100 °C": {"prefactor_THz": 110.0, "log10_of_the_rate_per_second": {"r²SCAN": 3.6, "HSE06": 2.8, "DD-PBE0": 2.3, "HISS": -0.1, "HSE06, relaxed": 2.7}, "range_in_decades": 3.6, "H's_rate_over_D's": 1.1}, "250 °C": {"prefactor_THz": 82.0, "log10_of_the_rate_per_second": {"r²SCAN": 6.5, "HSE06": 5.9, "DD-PBE0": 5.5, "HISS": 3.9, "HSE06, relaxed": 5.9}, "range_in_decades": 2.6, "H's_rate_over_D's": 1.1}, "400 °C": {"prefactor_THz": 73.0, "log10_of_the_rate_per_second": {"r²SCAN": 8.1, "HSE06": 7.6, "DD-PBE0": 7.4, "HISS": 6.0, "HSE06, relaxed": 7.6}, "range_in_decades": 2.0, "H's_rate_over_D's": 1.1}}}, {"hop": "from two H on metals to H₂", "saddles_on_the_way": 1, "H_moves_Å": [1.91, 1.35], "film's_change": {"furthest_move": "In by 0.41 Å"}, "saddle": {"its_unstable_mode_moves_most": "H", "hydrogen": [{"nearest_O_Å": 2.535, "its_metals": "Zn at 1.89 Å (3 O), In at 2.05 Å (4 O)", "other_H_Å": 1.054, "Bader_charge_e": -0.17}, {"nearest_O_Å": 2.434, "its_metals": "Zn at 1.93 Å (4 O), In at 2.00 Å (4 O)", "other_H_Å": 1.054, "Bader_charge_e": -0.31}], "atoms_within_3.5_Å_of_the_moving_H_xyz": "H 0.00 0.00 0.00; H -0.66 -0.79 -0.24; Zn 1.74 0.22 -0.72; In -0.23 1.99 0.45; O 1.12 -1.11 -1.98; In -2.58 -0.26 -0.06; Ga -0.41 -0.61 2.58; Zn -0.67 -2.05 -1.69; O -2.27 1.74 0.14; O -2.00 -1.22 1.74; O -0.82 1.21 2.62; O -0.19 2.56 -1.64; O 3.13 -0.22 0.62; O 1.51 -0.35 2.80; O -2.27 -0.97 -2.18; O 0.35 -2.54 2.13", "imaginary_wavenumber_cm⁻¹": 803}, "end": {"hydrogen_is": "H₂", "hydrogen": [{"nearest_O_Å": 2.412, "its_metals": "Zn at 2.19 Å (3 O)", "other_H_Å": 0.75, "Bader_charge_e": -0.08}, {"nearest_O_Å": 2.167, "its_metals": "Zn at 2.19 Å (4 O)", "other_H_Å": 0.75, "Bader_charge_e": 0.01}], "trapped_electrons": {"of_the_highest_filled_level": "In with 4 O has 23% (and gains 0.76 e), Zn with 3 O has 14% (and gains 0.32 e)", "closest_of_those_metals": "In–Zn at 2.70 Å, against 3.27 in the perfect film"}}, "end_over_the_start_eV": {"r²SCAN": 0.37, "HSE06": 0.39, "DD-PBE0": 0.43, "HISS": 0.62, "HSE06, relaxed": 0.39}, "barrier_eV": {"r²SCAN": 0.89, "HSE06": 0.99, "DD-PBE0": 1.05, "HISS": 1.25, "HSE06, relaxed": 0.99}, "barrier's_range_across_methods": {"eV": 0.36, "percent_of_their_mean": 34}, "zero-point_change_eV": -0.11, "rates": {"100 °C": {"prefactor_THz": 330.0, "log10_of_the_rate_per_second": {"HSE06": 1.2, "DD-PBE0": 0.4, "HISS": -2.3, "HSE06, relaxed": 1.1}, "range_in_decades": 3.5, "H's_rate_over_D's": 2.7}, "250 °C": {"prefactor_THz": 140.0, "log10_of_the_rate_per_second": {"HSE06": 4.6, "DD-PBE0": 4.0, "HISS": 2.1, "HSE06, relaxed": 4.6}, "range_in_decades": 2.5, "H's_rate_over_D's": 2.0}, "400 °C": {"prefactor_THz": 93.0, "log10_of_the_rate_per_second": {"HSE06": 6.6, "DD-PBE0": 6.1, "HISS": 4.6, "HSE06, relaxed": 6.6}, "range_in_decades": 1.9, "H's_rate_over_D's": 1.7}}, "notes": ["At the saddle, in r²SCAN, the highest filled level lies over the conduction edge or within 0.3 eV of it, so in a larger cell the band may take its electrons."]}, {"hop": "from two H on metals to one H on metal and a hydroxyl", "saddles_on_the_way": 1, "H_moves_Å": [3.17, 0.28], "film's_change": {"furthest_move": "In by 0.52 Å", "move_over_0.5_Å": "1 In", "bonds_broken": "1 In–O"}, "saddle": {"its_unstable_mode_moves_most": "H", "hydrogen": [{"nearest_O_Å": 1.5, "its_metals": "In at 1.76 Å (3 O)", "other_H_Å": 3.005, "Bader_charge_e": -0.03}, {"nearest_O_Å": 2.583, "its_metals": "In at 1.92 Å (4 O), Zn at 1.95 Å (4 O)", "other_H_Å": 3.005, "Bader_charge_e": -0.49}], "atoms_within_3.5_Å_of_the_moving_H_xyz": "H 0.00 0.00 0.00; O -1.03 -0.42 1.01; In -0.35 0.64 -1.60; Ga -0.59 -2.20 0.76; O 1.34 -1.86 0.92; Ga 2.53 -0.59 0.21; Ga 1.37 2.34 0.33; O 0.62 1.85 1.94; O 2.56 1.13 -0.36; O 0.28 2.64 -1.12; O -2.40 0.32 -1.69; H -0.69 -2.05 -2.08; Ga -2.27 0.04 2.22", "imaginary_wavenumber_cm⁻¹": 1023}, "end": {"hydrogen_is": "one H on metal and a hydroxyl", "hydrogen": [{"nearest_O_Å": 0.991, "next_O_Å": 1.68, "between_those_O_Å": 2.65, "nearest_O's_metals": "Ga at 1.87 Å (4 O), Ga at 1.99 Å (5 O)", "other_H_Å": 4.506, "Bader_charge_e": 0.62}, {"nearest_O_Å": 2.451, "its_metals": "Zn at 1.77 Å (4 O), In at 1.86 Å (4 O)", "other_H_Å": 4.506, "Bader_charge_e": -0.46}], "trapped_electrons": {"of_the_highest_filled_level": "In with 3 O has 21% (and gains 0.81 e), Zn with 3 O has 13% (and gains 0.35 e)", "closest_of_those_metals": "In–Zn at 2.61 Å, against 3.27 in the perfect film"}}, "end_over_the_start_eV": {"r²SCAN": -0.2, "HSE06": -0.29, "DD-PBE0": -0.26, "HISS": -0.13, "HSE06, relaxed": -0.29}, "barrier_eV": {"r²SCAN": 1.64, "HSE06": 1.65, "DD-PBE0": 1.68, "HISS": 1.86, "HSE06, relaxed": 1.65}, "barrier's_range_across_methods": {"eV": 0.22, "percent_of_their_mean": 13}, "zero-point_change_eV": -0.1, "rates": {"100 °C": {"prefactor_THz": 1800.0, "log10_of_the_rate_per_second": {"r²SCAN": -6.9, "HSE06": -7.0, "DD-PBE0": -7.5, "HISS": -9.9, "HSE06, relaxed": -7.0}, "range_in_decades": 3.0, "H's_rate_over_D's": 3.3}, "250 °C": {"prefactor_THz": 730.0, "log10_of_the_rate_per_second": {"r²SCAN": -0.9, "HSE06": -1.0, "DD-PBE0": -1.4, "HISS": -3.0, "HSE06, relaxed": -1.0}, "range_in_decades": 2.1, "H's_rate_over_D's": 2.2}, "400 °C": {"prefactor_THz": 500.0, "log10_of_the_rate_per_second": {"r²SCAN": 2.4, "HSE06": 2.4, "DD-PBE0": 2.1, "HISS": 0.8, "HSE06, relaxed": 2.4}, "range_in_decades": 1.6, "H's_rate_over_D's": 1.8}}}]}], "note_on_the_runs": "A run of rough relaxations has up to four, with the time of all and the steps of the longest.", "run_times": ["rough r²SCAN relaxations of a search, in our DFT code, 8 runs (169 atoms): 334 to 580 s each on 8 vCPUs (AMD EPYC, Intel Xeon).", "rough r²SCAN bands, with their saddles and descents, in our DFT code, 20 runs (169 atoms): 221 to 2,506 s each on 8 vCPUs (AMD EPYC, Intel Xeon).", "r²SCAN saddle search and single point, in our DFT code, 4 runs (169 atoms): 264 to 306 s each on 8 vCPUs (AMD EPYC).", "single points in HSE06, DD-PBE0, HISS, with the search for lower states, in our DFT code, 5 runs (169 atoms): 40 to 92 s each on one H200.", "HSE06 saddle search and single point, in our DFT code, 3 runs (169 atoms): 26 to 29 s each on one H200.", "r²SCAN relaxation and single point, in our DFT code, 3 runs (169 atoms): 192 to 233 s each on 8 vCPUs (AMD EPYC).", "HSE06 relaxation and single point, in our DFT code (169 atoms): 33 s on one H100.", "the whole cell's rough r²SCAN force constants, by finite differences, in our DFT code, 4 runs (169 atoms): 172 to 198 s each on one H200.", "HSE06 relaxation and single point, in our DFT code, 2 runs (169 atoms): 23 to 26 s each on one H200.", "single points in HSE06, DD-PBE0, HISS, with the search for lower states, in our DFT code (169 atoms): 45 s on one H100."]}